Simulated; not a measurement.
{"series": "On metals with an adatom, a metal atom takes 2 Cl and then 1 PMe₃", "what_changes": "the surface", "about": "These values are gathered from the members' own records, and the series may have further members that aren't given here. A pair of members is compared in the methods that have both. The methods disagree on it if two put it in opposite orders, each by more than any stated margin, and it's otherwise too close to tell if one is within that margin. Signs are counted likewise. A percentage is null where the mean size is within the margin. Agreement between methods doesn't show that they're right.", "quantities": [{"quantity": "the energy to take up the last ligand, in eV", "methods_and_checks": ["A model of a step in thermal atomic layer etching. Materials and reagents are varied systematically, so this pair needn't be a known or workable etch. Each value is the energy of its equation's right side less the left, so a large positive one is a very unfavourable step. What isn't in square brackets is a gas. Each gas is the one written molecule, though some would condense or form dimers, as those of Al and Ga do strongly. Plane-wave PAW DFT, with no zero-point terms. Learned potentials proposed the structures, r²SCAN+rVV10 converged them, and any other method is a single point on those. RPBE has no dispersion term, so can put a state that dispersion binds, as it does a large adsorbed molecule, far too high. This sort of step hasn't been checked against measurements on surfaces."], "members": [{"member": "Co(0001) with an adatom", "note": "[Co with 2 Cl] + PMe₃ → [Co with 2 Cl and 1 PMe₃]. PMe₃ is trimethylphosphine. By a learned potential, the surface with 2 Cl and 1 PMe₃ on its Co atom is metastable by about 2.5 eV.", "r²SCAN+rVV10": -2.05, "rev-vdW-DF2": -1.69, "RPBE": -0.91}, {"member": "Cu(111) with an adatom", "note": "[Cu with 2 Cl] + PMe₃ → [Cu with 2 Cl and 1 PMe₃]. With 2 Cl and 1 PMe₃, a ligand is mainly bonded to a terrace atom. PMe₃ is trimethylphosphine. Its own record lists a doubt.", "r²SCAN+rVV10": -1.76, "rev-vdW-DF2": -1.46, "RPBE": -0.52}, {"member": "Fe(110) with an adatom", "note": "[Fe with 2 Cl] + PMe₃ → [Fe with 2 Cl and 1 PMe₃]. With 2 Cl and 1 PMe₃, a ligand is mainly bonded to a terrace atom. PMe₃ is trimethylphosphine. By a learned potential, the surface with 2 Cl and 1 PMe₃ on its Fe atom is metastable by about 0.9 eV. Its own record lists a doubt.", "r²SCAN+rVV10": -1.8, "rev-vdW-DF2": -1.7, "RPBE": -0.88}, {"member": "Ir(111) with an adatom", "note": "[Ir with 2 Cl] + PMe₃ → [Ir with 2 Cl and 1 PMe₃]. PMe₃ is trimethylphosphine. By a learned potential, the surface with 2 Cl and 1 PMe₃ on its Ir atom is metastable by about 0.7 eV.", "r²SCAN+rVV10": -2.73, "rev-vdW-DF2": -2.43, "RPBE": -1.5}, {"member": "Ni(111) with an adatom", "note": "[Ni with 2 Cl] + PMe₃ → [Ni with 2 Cl and 1 PMe₃]. PMe₃ is trimethylphosphine. By a learned potential, the surface with 2 Cl and 1 PMe₃ on its Ni atom is metastable by about 1.1 eV. Its own record lists a doubt.", "r²SCAN+rVV10": -1.94, "rev-vdW-DF2": -1.73, "RPBE": -0.72}, {"member": "Rh(111) with an adatom", "note": "[Rh with 2 Cl] + PMe₃ → [Rh with 2 Cl and 1 PMe₃]. PMe₃ is trimethylphosphine. By a learned potential, the surface with 2 Cl and 1 PMe₃ on its Rh atom is metastable by about 0.6 eV. Its own record lists a doubt.", "r²SCAN+rVV10": -2.39, "rev-vdW-DF2": -2.09, "RPBE": -1.2}, {"member": "Ru(0001) with an adatom", "note": "[Ru with 2 Cl] + PMe₃ → [Ru with 2 Cl and 1 PMe₃]. PMe₃ is trimethylphosphine. By a learned potential, the surface with 2 Cl and 1 PMe₃ on its Ru atom is metastable by about 0.8 eV. Its own record lists a doubt.", "r²SCAN+rVV10": -1.86, "rev-vdW-DF2": -1.64, "RPBE": -0.65}], "agreement": {"margin": 0.03, "rev-vdW-DF2 against r²SCAN+rVV10": {"on_each_member's_sign": {"agree": 7, "disagree": 0}, "on_each_pair's_order": {"agree": 17, "disagree": 2, "too_close_to_tell": 2}, "mean_difference": 0.256, "mean_absolute_difference_as_percent_of_the_mean_size": 12.3, "mean_absolute_difference_in_changes_between_members_as_percent_of_their_mean_size": 24.3}, "RPBE against r²SCAN+rVV10": {"on_each_member's_sign": {"agree": 7, "disagree": 0}, "on_each_pair's_order": {"agree": 18, "disagree": 2, "too_close_to_tell": 1}, "mean_difference": 1.16, "mean_absolute_difference_as_percent_of_the_mean_size": 56.1, "mean_absolute_difference_in_changes_between_members_as_percent_of_their_mean_size": 27.3}}}, {"quantity": "the energy for the atom to leave with its ligands, in eV", "methods_and_checks": ["A model of a step in thermal atomic layer etching. Materials and reagents are varied systematically, so this pair needn't be a known or workable etch. Each value is the energy of its equation's right side less the left, so a large positive one is a very unfavourable step. What isn't in square brackets is a gas. Each gas is the one written molecule, though some would condense or form dimers, as those of Al and Ga do strongly. Plane-wave PAW DFT, with no zero-point terms. Learned potentials proposed the structures, r²SCAN+rVV10 converged them, and any other method is a single point on those. RPBE has no dispersion term, so can put a state that dispersion binds, as it does a large adsorbed molecule, far too high. This sort of step hasn't been checked against measurements on surfaces."], "members": [{"member": "Co(0001) with an adatom", "note": "[Co with 2 Cl and 1 PMe₃] → [flat surface] + CoCl₂(PMe₃). In r²SCAN+rVV10 another spin of CoCl₂(PMe₃) lies within 0.3 eV, which the other methods didn't calculate and may prefer. By a learned potential, the surface with 2 Cl and 1 PMe₃ on its Co atom is metastable by about 2.5 eV.", "r²SCAN+rVV10": 3.85, "rev-vdW-DF2": 3.39, "RPBE": 1.56}, {"member": "Cu(111) with an adatom", "note": "[Cu with 2 Cl and 1 PMe₃] → [flat surface] + CuCl₂(PMe₃). With 2 Cl and 1 PMe₃, a ligand is mainly bonded to a terrace atom. Its own record lists a doubt.", "r²SCAN+rVV10": 3.26, "rev-vdW-DF2": 2.76, "RPBE": 1.08}, {"member": "Fe(110) with an adatom", "note": "[Fe with 2 Cl and 1 PMe₃] → [flat surface] + FeCl₂(PMe₃). With 2 Cl and 1 PMe₃, a ligand is mainly bonded to a terrace atom. By a learned potential, the surface with 2 Cl and 1 PMe₃ on its Fe atom is metastable by about 0.9 eV. Its own record lists a doubt.", "r²SCAN+rVV10": 4.12, "rev-vdW-DF2": 3.89, "RPBE": 2.0}, {"member": "Ir(111) with an adatom", "note": "[Ir with 2 Cl and 1 PMe₃] → [flat surface] + IrCl₂(PMe₃). By a learned potential, the surface with 2 Cl and 1 PMe₃ on its Ir atom is metastable by about 0.7 eV.", "r²SCAN+rVV10": 4.18, "rev-vdW-DF2": 3.87, "RPBE": 1.91}, {"member": "Ni(111) with an adatom", "note": "[Ni with 2 Cl and 1 PMe₃] → [flat surface] + NiCl₂(PMe₃). In r²SCAN+rVV10 another spin of NiCl₂(PMe₃) lies within 0.3 eV, which the other methods didn't calculate and may prefer. By a learned potential, the surface with 2 Cl and 1 PMe₃ on its Ni atom is metastable by about 1.1 eV. Its own record lists a doubt.", "r²SCAN+rVV10": 3.55, "rev-vdW-DF2": 2.98, "RPBE": 1.3}, {"member": "Rh(111) with an adatom", "note": "[Rh with 2 Cl and 1 PMe₃] → [flat surface] + RhCl₂(PMe₃). By a learned potential, the surface with 2 Cl and 1 PMe₃ on its Rh atom is metastable by about 0.6 eV. Its own record lists a doubt.", "r²SCAN+rVV10": 4.05, "rev-vdW-DF2": 3.68, "RPBE": 1.84}, {"member": "Ru(0001) with an adatom", "note": "[Ru with 2 Cl and 1 PMe₃] → [flat surface] + RuCl₂(PMe₃). In r²SCAN+rVV10 another spin of RuCl₂(PMe₃) lies within 0.3 eV, which the other methods didn't calculate and may prefer. By a learned potential, the surface with 2 Cl and 1 PMe₃ on its Ru atom is metastable by about 0.8 eV. Its own record lists a doubt.", "r²SCAN+rVV10": 4.32, "rev-vdW-DF2": 4.29, "RPBE": 2.13}], "agreement": {"margin": 0.03, "rev-vdW-DF2 against r²SCAN+rVV10": {"on_each_member's_sign": {"agree": 7, "disagree": 0}, "on_each_pair's_order": {"agree": 20, "disagree": 0, "too_close_to_tell": 1}, "mean_difference": -0.353, "mean_absolute_difference_as_percent_of_the_mean_size": 9.0, "mean_absolute_difference_in_changes_between_members_as_percent_of_their_mean_size": 49.0}, "RPBE against r²SCAN+rVV10": {"on_each_member's_sign": {"agree": 7, "disagree": 0}, "on_each_pair's_order": {"agree": 20, "disagree": 1}, "mean_difference": -2.22, "mean_absolute_difference_as_percent_of_the_mean_size": 56.8, "mean_absolute_difference_in_changes_between_members_as_percent_of_their_mean_size": 15.9}}}, {"quantity": "the energy of the whole removal from this site, in eV", "methods_and_checks": ["A model of a step in thermal atomic layer etching. Materials and reagents are varied systematically, so this pair needn't be a known or workable etch. Each value is the energy of its equation's right side less the left, so a large positive one is a very unfavourable step. What isn't in square brackets is a gas. Each gas is the one written molecule, though some would condense or form dimers, as those of Al and Ga do strongly. Plane-wave PAW DFT, with no zero-point terms. Learned potentials proposed the structures, r²SCAN+rVV10 converged them, and any other method is a single point on those. RPBE has no dispersion term, so can put a state that dispersion binds, as it does a large adsorbed molecule, far too high. This sort of step hasn't been checked against measurements on surfaces."], "members": [{"member": "Co(0001) with an adatom", "note": "[surface] + 2 HCl + PMe₃ → [flat surface] + CoCl₂(PMe₃) + H₂. In r²SCAN+rVV10 another spin of CoCl₂(PMe₃) lies within 0.3 eV, which the other methods didn't calculate and may prefer.", "r²SCAN+rVV10": -1.5, "rev-vdW-DF2": -1.04, "RPBE": -1.08}, {"member": "Cu(111) with an adatom", "note": "[surface] + 2 HCl + PMe₃ → [flat surface] + CuCl₂(PMe₃) + H₂. Its own record lists a doubt.", "r²SCAN+rVV10": -1.42, "rev-vdW-DF2": -1.15, "RPBE": -1.08}, {"member": "Fe(110) with an adatom", "note": "[surface] + 2 HCl + PMe₃ → [flat surface] + FeCl₂(PMe₃) + H₂. Its own record lists a doubt.", "r²SCAN+rVV10": -1.51, "rev-vdW-DF2": -1.19, "RPBE": -1.31}, {"member": "Ir(111) with an adatom", "note": "[surface] + 2 HCl + PMe₃ → [flat surface] + IrCl₂(PMe₃) + H₂.", "r²SCAN+rVV10": -1.47, "rev-vdW-DF2": -1.12, "RPBE": -1.15}, {"member": "Ni(111) with an adatom", "note": "[surface] + 2 HCl + PMe₃ → [flat surface] + NiCl₂(PMe₃) + H₂. In r²SCAN+rVV10 another spin of NiCl₂(PMe₃) lies within 0.3 eV, which the other methods didn't calculate and may prefer. Its own record lists a doubt.", "r²SCAN+rVV10": -1.94, "rev-vdW-DF2": -1.65, "RPBE": -1.45}, {"member": "Rh(111) with an adatom", "note": "[surface] + 2 HCl + PMe₃ → [flat surface] + RhCl₂(PMe₃) + H₂. Its own record lists a doubt.", "r²SCAN+rVV10": -1.62, "rev-vdW-DF2": -1.38, "RPBE": -1.25}, {"member": "Ru(0001) with an adatom", "note": "[surface] + 2 HCl + PMe₃ → [flat surface] + RuCl₂(PMe₃) + H₂. In r²SCAN+rVV10 another spin of RuCl₂(PMe₃) lies within 0.3 eV, which the other methods didn't calculate and may prefer. Its own record lists a doubt.", "r²SCAN+rVV10": -0.91, "rev-vdW-DF2": -0.46, "RPBE": -0.67}], "agreement": {"margin": 0.03, "rev-vdW-DF2 against r²SCAN+rVV10": {"on_each_member's_sign": {"agree": 7, "disagree": 0}, "on_each_pair's_order": {"agree": 17, "disagree": 1, "too_close_to_tell": 3}, "mean_difference": 0.34, "mean_absolute_difference_as_percent_of_the_mean_size": 23.0, "mean_absolute_difference_in_changes_between_members_as_percent_of_their_mean_size": 30.6}, "RPBE against r²SCAN+rVV10": {"on_each_member's_sign": {"agree": 7, "disagree": 0}, "on_each_pair's_order": {"agree": 17, "disagree": 1, "too_close_to_tell": 3}, "mean_difference": 0.34, "mean_absolute_difference_as_percent_of_the_mean_size": 23.0, "mean_absolute_difference_in_changes_between_members_as_percent_of_their_mean_size": 36.3}}}, {"quantity": "the energy of the whole removal from the bulk crystal, in eV", "methods_and_checks": ["A model of a step in thermal atomic layer etching. Materials and reagents are varied systematically, so this pair needn't be a known or workable etch. Each value is the energy of its equation's right side less the left, so a large positive one is a very unfavourable step. What isn't in square brackets is a gas. Each gas is the one written molecule, though some would condense or form dimers, as those of Al and Ga do strongly. Plane-wave PAW DFT, with no zero-point terms. Learned potentials proposed the structures, r²SCAN+rVV10 converged them, and any other method is a single point on those. RPBE has no dispersion term, so can put a state that dispersion binds, as it does a large adsorbed molecule, far too high. This sort of step hasn't been checked against measurements on surfaces."], "members": [{"member": "Co(0001) with an adatom", "note": "[Co's share of the crystal] + 2 HCl + PMe₃ → CoCl₂(PMe₃) + H₂. In r²SCAN+rVV10 another spin of CoCl₂(PMe₃) lies within 0.3 eV, which the other methods didn't calculate and may prefer. It doesn't depend on the face.", "r²SCAN+rVV10": -0.65, "rev-vdW-DF2": 0.03, "RPBE": -0.23}, {"member": "Cu(111) with an adatom", "note": "[Cu's share of the crystal] + 2 HCl + PMe₃ → CuCl₂(PMe₃) + H₂. It doesn't depend on the face. Its own record lists a doubt.", "r²SCAN+rVV10": -0.46, "rev-vdW-DF2": -0.32, "RPBE": -0.36}, {"member": "Fe(110) with an adatom", "note": "[Fe's share of the crystal] + 2 HCl + PMe₃ → FeCl₂(PMe₃) + H₂. It doesn't depend on the face. Its own record lists a doubt.", "r²SCAN+rVV10": -0.92, "rev-vdW-DF2": -0.35, "RPBE": -0.62}, {"member": "Ir(111) with an adatom", "note": "[Ir's share of the crystal] + 2 HCl + PMe₃ → IrCl₂(PMe₃) + H₂. It doesn't depend on the face.", "r²SCAN+rVV10": 0.67, "rev-vdW-DF2": 0.86, "RPBE": 0.64}, {"member": "Ni(111) with an adatom", "note": "[Ni's share of the crystal] + 2 HCl + PMe₃ → NiCl₂(PMe₃) + H₂. In r²SCAN+rVV10 another spin of NiCl₂(PMe₃) lies within 0.3 eV, which the other methods didn't calculate and may prefer. It doesn't depend on the face. Its own record lists a doubt.", "r²SCAN+rVV10": -0.63, "rev-vdW-DF2": -0.51, "RPBE": -0.45}, {"member": "Rh(111) with an adatom", "note": "[Rh's share of the crystal] + 2 HCl + PMe₃ → RhCl₂(PMe₃) + H₂. It doesn't depend on the face. Its own record lists a doubt.", "r²SCAN+rVV10": -0.03, "rev-vdW-DF2": 0.24, "RPBE": 0.05}, {"member": "Ru(0001) with an adatom", "note": "[Ru's share of the crystal] + 2 HCl + PMe₃ → RuCl₂(PMe₃) + H₂. In r²SCAN+rVV10 another spin of RuCl₂(PMe₃) lies within 0.3 eV, which the other methods didn't calculate and may prefer. It doesn't depend on the face. Its own record lists a doubt.", "r²SCAN+rVV10": 0.82, "rev-vdW-DF2": 1.27, "RPBE": 0.92}], "agreement": {"margin": 0.03, "rev-vdW-DF2 against r²SCAN+rVV10": {"on_each_member's_sign": {"agree": 5, "disagree": 0, "too_close_to_tell": 2}, "on_each_pair's_order": {"agree": 17, "disagree": 2, "too_close_to_tell": 2}, "mean_difference": 0.346, "mean_absolute_difference_as_percent_of_the_mean_size": 57.9, "mean_absolute_difference_in_changes_between_members_as_percent_of_their_mean_size": 33.1}, "RPBE against r²SCAN+rVV10": {"on_each_member's_sign": {"agree": 6, "disagree": 0, "too_close_to_tell": 1}, "on_each_pair's_order": {"agree": 19, "disagree": 1, "too_close_to_tell": 1}, "mean_difference": 0.164, "mean_absolute_difference_as_percent_of_the_mean_size": 28.9, "mean_absolute_difference_in_changes_between_members_as_percent_of_their_mean_size": 22.1}}}]}